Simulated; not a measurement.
{"formula": "Sr2LaCu6", "space_group": "P6/mmm", "property": "Bader charges", "method": {"name": "r²SCAN, with Bader's analysis of the density", "program": "our DFT code", "known_error": "In our tests on over 100 crystals, our DFT code's and VASP's mean charges of an element differed by 0.01 e in the median, and by about 0.3 e at most, in perchlorates, where our DFT code's match a calculation with all the electrons."}, "notes": ["A Bader charge is not an oxidation state: in a salt it's usually smaller, and in an alloy it also counts how the atoms share the space.", "Our own script averages the atoms' charges, and gives any maximum of the density on a bond between two like atoms of a non-metal or metalloid to those atoms.", "Electrons between the atoms, as in an electride, count as an atom's unless the density has a maximum there."], "structure": {"cell": {"a": 7.381, "c": 4.113}, "sites": [["Sr", "2c", "1/3", "2/3", 0], ["La", "1a", 0, 0, 0], ["Cu", "6k", 0.3305, 0, 0.5]], "relaxed_in": "r²SCAN", "starting_structure": "a guess, made by putting other elements into a known structure and scaling its cell"}, "values": {"mean_charges_e": {"Sr": 1.33, "La": 1.47, "Cu": -0.69}, "mean_basin_volumes_Å3": {"Sr": 19.3, "La": 23.9, "Cu": 21.9}}, "ground_state": {"method": "r²SCAN", "program": "our DFT code", "energy_above_hull_meV_per_atom": 44, "magnetic_order": "none"}, "run_times": {"this_property": ["Our DFT code, r²SCAN single point with Bader charges (9 atoms, 588 k-points): 25 s on 4 vCPUs (AMD EPYC)."]}}